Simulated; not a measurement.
{"material": "P-4m2 AlInAs₂(100) [zincblende (110)] on Fddd Ag₂SeO₄(011)", "family": "junctions of semiconductors and insulators", "design": {"substrate": "Ag2SeO4", "film": "AlInAs2", "fit": 1}, "method": "One abrupt interface between two stoichiometric slabs in vacuum, at 0 K, with the film strained to the substrate. Indices are on the axes of each space group's standard setting. Each crystal was relaxed beforehand in r²SCAN+rVV10 in VASP. The learned potential PET-MAD ranked its faces and endings, and with D3 chose the arrangement, and but for magnetic metals and some other magnets set the film's thinning and inner displacements and each slab's far face, which DFT holds as they are. r²SCAN+rVV10 in our DFT code (PAW, 480 eV, dipole correction) relaxed up to 6 Å on each side of the interface, and the same atoms of each slab alone, for up to three pairs of endings. The values are those of the pair with the highest work of separation less the cost of its two cuts, which is the potential's less what the bare slabs gain in DFT. Band edges are those of the unstrained bulk crystals in HSE06, plus any spin–orbit shift from r²SCAN in VASP, lined up by the atoms' potentials in each slab's middle, and followed to the interface along any field there.", "check_against_measurements": {"summary": "The valence offsets were compared with published measurements on 103 pairs, whatever face was measured, and the conduction offsets on 40, many of them derived from measured gaps. They were 0.91 and 0.93 eV off (root mean square). Half of the valence offsets were within 0.38 eV, but 19 missed by over 1 eV, and the worst by 3.9 eV. Sorted afterwards, those with a face that is said to be made neutral by a partly filled plane, or with a warning of a field, did no better than predicting no change, and those with a gap of over 6 eV were about 1.2 eV off. The work and the dipole are unchecked. About a fifth of the library was added after this comparison: most of its magnets, ordered alloys and semimetals, every crystal of over 24 atoms, and those with Pr, Nd or a noble gas.", "properties": {"valence offset": {"bar": "missed, with a mean error in a change of 0.92 eV, against a bar of 0.35 and 1.76 for predicting no change", "least_change_taken_as_resolved": "0.95 eV"}, "conduction offset": {"bar": "missed, with a mean error in a change of 0.70 eV, against a bar of 0.35 and 1.42 for predicting no change", "least_change_taken_as_resolved": "0.95 eV"}}}, "known_limit": "Our DFT code often warns that a k-mesh, which is shifted off Γ, lacks the crystal's symmetry. For 107 bulk crystals with that warning, the HSE06 gaps were within 0.1 eV of VASP's. Its effect on the slabs is untested.", "warnings": ["Under this face, AlInAs₂'s ordered cell has planes with unlike shares of In and Al, where a random alloy's are alike. So its bare levels and the values belong to this ordering and ending, and needn't be the alloy's.", "AlInAs₂ is a small ordered cell, which stands for a crystal whose mixed atoms are usually disordered. Its gap and band edges may differ from a random one's by a few tenths of an eV.", "Nothing tests how far the two crystals would react in time, or whether this interface could be grown. Other faces, endings or oxygen contents can give very different values."], "caution": "Some of these results are doubtful; see the notes after them.", "substrate": {"formula": "Ag2SeO4", "space_group": "Fddd", "lattice_lengths_A": [5.957, 10.39, 12.924], "face": "(011)", "cells_in_the_ending": 1, "outer_planes_before_relaxing": "Ag₂O₂, Se₂O₂ at 1.4 Å, O₂ at 1.7 Å, Ag₂O₂ at 2.9 Å", "on_the_relaxed_bare_face": "each element's outermost atom lies at a depth of 0.0 Å for O, 0.5 Å for Ag and 1.3 Å for Se", "hse06_gap_eV": 2.03, "r2scan_rvv10_gap_without_spin_orbit_coupling_eV": 0.72, "spin_orbit_coupling_included": true, "bare_ionisation_energy_eV": 7.1, "bare_electron_affinity_eV": 5.06}, "film": {"formula": "AlInAs2", "space_group": "P-4m2", "lattice_lengths_A": [4.14, 4.14, 5.898], "face": "(100)", "cells_in_the_ending": 1, "outer_planes_before_relaxing": "AlAs, InAs at 2.1 Å", "on_the_relaxed_bare_face": "each element's outermost atom lies at a depth of 0.0 Å for As, 0.8 Å for Al and 2.2 Å for In", "note": "The lattice lengths are the unstrained crystal's, and the bare levels the strained film's.", "hse06_gap_eV": 1.4, "r2scan_rvv10_gap_without_spin_orbit_coupling_eV": 1.22, "spin_orbit_coupling_included": true, "bare_ionisation_energy_eV": 5.46, "bare_electron_affinity_eV": 4.06}, "fit": "2 cells of AlInAs₂(100) on 1 of Ag₂SeO₄(011), with [001] along [100], in 49.4 Å² and 132 atoms; the film is strained by +1.0% and +0.1% in the plane and −0.4% along its normal", "values": {"valence_offset_eV": 1.94, "conduction_offset_eV": 1.31, "work_of_separation_J_per_m2": 1.45, "shortest_distance_across_A": 1.81, "interface_dipole_eV": 0.31, "alignment": "staggered (type II), with the lower conduction edge in Ag₂SeO₄ and the higher valence edge in AlInAs₂"}, "standard_errors": {"valence_offset_eV": 0.2, "conduction_offset_eV": 0.2, "interface_dipole_eV": 0.2}, "definitions": {"valence_offset_eV": "The film's valence edge less the substrate's.", "conduction_offset_eV": "The film's conduction edge less the substrate's.", "work_of_separation_J_per_m2": "The energy to part the interface into two relaxed slabs, with the film still strained.", "shortest_distance_across_A": "The shortest distance between an atom of the substrate and one of the film.", "interface_dipole_eV": "How far joining raises the film's levels against the substrate's, from where a common vacuum level puts them.", "standard_errors": "Rough allowances for tied endings, a field in a slab, charge in r²SCAN's bands or a semimetal's gap on the k-mesh. They aren't statistical, and leave out the method's own error."}, "search": ["the learned potential PET-MAD, with D3's dispersion, relaxed 32 placings of 2 pairs of endings, and has a work of separation of 1.48 J/m² for this one", "Ag₂SeO₄ ends, before relaxing and in one cell of its face, in Ag₂O₂, Se₂O₂ at 1.4 Å, O₂ at 1.7 Å, Ag₂O₂ at 2.9 Å", "AlInAs₂ ends, before relaxing and in one cell of its face, in AlAs, InAs at 2.1 Å", "AlInAs₂'s indices are on its ordered cell's axes, and its (100) is the (110) face of its parent zincblende"], "other_endings": ["in the same DFT with AlInAs₂ ending in InAs, AlAs at 2.1 Å, which ranks 0.43 J/m² behind: valence offset +1.48 eV, conduction offset +0.84 eV, dipole −0.28 eV and work of separation 1.02 J/m², with a bare ionisation energy of 5.34 eV for AlInAs₂ and In–O nearest across (its joined cell's furthest atom, of Ag, moved 1.82 Å; less sure, for a rearranged joined cell)"], "bonding": "shortest distance across 1.81 Å (Al–O, the film's atom first); contacts within 1.17 times their covalent radii and 0.7 Å of both atoms' shortest: Al–O 4.0 per nm² at 1.81–1.84 Å, As–Ag 4.0 per nm² at 2.45–2.47 Å", "structure": {"cell_A": [[5.957, 0.0, 0.0], [0.0, 8.291, 0.0], [0.0, 0.0, 61.44]], "symbols": "Ag Ag O O O O Se Se O O O O Ag Ag Ag Ag O O O O Se Se O O O O Ag Ag Ag Ag O O O O Se Se O O O O Ag Ag Ag Ag O O O O Se Se O O O O Ag Ag Ag Ag O O O O Se Se O O O O Ag Ag Ag Ag O O O O Se Se O O O O Ag Ag In As Al As In As Al As In As Al As In As Al As In As Al As In As Al As In As Al As In As Al As In As Al As In As Al As In As Al As In As Al As", "substrate_atoms": 84, "positions_from_the_learned_potential_A": [[4.48, 4.5, 7.44], [2.94, 0.35, 7.43], [0.47, 3.71, 6.92], [0.99, 7.86, 6.92], [4.94, 1.06, 7.99], [2.48, 5.21, 7.98], [1.5, 3.87, 8.19], [5.93, 8.02, 8.2], [2.47, 2.54, 8.35], [4.96, 6.69, 8.37], [0.83, 8.18, 9.62], [0.65, 4.03, 9.62], [2.88, 6.81, 9.72], [4.54, 2.66, 9.72], [1.51, 1.82, 10.78], [5.94, 5.96, 10.78], [3.53, 0.47, 10.93], [3.92, 4.62, 10.93], [2.04, 6.1, 12.12], [5.4, 1.95, 12.12], [4.47, 0.58, 12.29], [2.98, 4.73, 12.29], [5.4, 7.51, 12.47], [2.04, 3.36, 12.47], [3.91, 4.85, 13.67], [3.53, 0.71, 13.67], [5.96, 3.54, 13.77], [1.49, 7.69, 13.77], [4.47, 6.81, 14.87], [2.98, 2.66, 14.87], [0.55, 5.5, 14.97], [0.94, 1.35, 14.97], [5.02, 2.84, 16.17], [2.43, 6.99, 16.17], [1.49, 5.62, 16.34], [0.0, 1.47, 16.34], [2.43, 4.25, 16.52], [5.02, 0.11, 16.52], [0.94, 1.6, 17.71], [0.55, 5.74, 17.71], [2.98, 0.29, 17.82], [4.47, 4.43, 17.82], [1.49, 3.55, 18.91], [0.0, 7.7, 18.91], [3.53, 2.24, 19.02], [3.91, 6.39, 19.02], [2.04, 7.88, 20.22], [5.4, 3.73, 20.22], [4.47, 2.36, 20.39], [2.98, 6.51, 20.39], [5.4, 1.0, 20.56], [2.04, 5.14, 20.56], [3.91, 6.63, 21.76], [3.53, 2.49, 21.76], [5.96, 5.32, 21.87], [1.49, 1.18, 21.87], [4.47, 0.3, 22.96], [2.98, 4.44, 22.96], [0.55, 7.28, 23.07], [0.94, 3.13, 23.07], [5.02, 4.62, 24.26], [2.43, 0.48, 24.26], [1.49, 7.4, 24.44], [0.0, 3.26, 24.44], [2.43, 6.03, 24.61], [5.02, 1.89, 24.61], [0.95, 3.34, 25.8], [0.54, 7.49, 25.81], [3.07, 2.05, 25.97], [4.39, 6.18, 25.99], [1.39, 5.36, 26.93], [0.27, 1.24, 26.92], [2.8, 3.66, 27.81], [4.86, 7.81, 28.0], [2.45, 0.83, 28.09], [5.14, 4.99, 28.05], [4.2, 3.77, 28.66], [3.36, 7.92, 28.7], [5.01, 2.36, 28.61], [2.61, 6.47, 28.6], [3.78, 8.24, 30.33], [3.94, 4.18, 30.28], [0.16, 6.35, 29.65], [0.2, 0.86, 30.03], [5.36, 2.03, 53.86], [3.98, 4.1, 54.52], [2.82, 4.1, 52.35], [1.46, 2.03, 52.29], [5.79, 2.03, 50.2], [4.16, 4.1, 50.24], [2.82, 4.1, 48.17], [1.47, 2.03, 48.17], [5.8, 2.03, 46.11], [4.19, 4.1, 46.11], [2.82, 4.1, 44.05], [1.47, 2.03, 44.04], [5.8, 2.03, 41.98], [4.19, 4.1, 41.98], [2.82, 4.1, 39.92], [1.47, 2.03, 39.92], [5.8, 2.03, 37.86], [4.19, 4.1, 37.86], [2.82, 4.1, 35.8], [1.46, 2.04, 35.81], [5.8, 2.06, 33.71], [4.16, 4.11, 33.74], [2.78, 4.15, 31.66], [1.53, 2.05, 31.74], [5.36, 6.17, 53.86], [3.98, 8.24, 54.52], [2.82, 8.24, 52.35], [1.46, 6.17, 52.29], [5.79, 6.17, 50.2], [4.16, 8.25, 50.24], [2.82, 8.25, 48.17], [1.47, 6.17, 48.17], [5.8, 6.17, 46.11], [4.19, 8.25, 46.11], [2.82, 8.25, 44.05], [1.47, 6.17, 44.04], [5.8, 6.17, 41.98], [4.19, 8.25, 41.98], [2.82, 8.25, 39.92], [1.47, 6.17, 39.92], [5.8, 6.17, 37.86], [4.19, 8.25, 37.86], [2.82, 8.26, 35.8], [1.47, 6.18, 35.82], [5.79, 6.14, 33.75], [4.24, 8.25, 33.8], [2.76, 8.26, 31.85], [1.44, 6.21, 31.72]], "relaxed_positions_A": [[4.48, 4.5, 7.44], [2.94, 0.35, 7.43], [0.47, 3.71, 6.92], [0.99, 7.86, 6.92], [4.94, 1.06, 7.99], [2.48, 5.21, 7.98], [1.5, 3.87, 8.19], [5.93, 8.02, 8.2], [2.47, 2.54, 8.35], [4.96, 6.69, 8.37], [0.83, 8.18, 9.62], [0.65, 4.03, 9.62], [2.88, 6.81, 9.72], [4.54, 2.66, 9.72], [1.51, 1.82, 10.78], [5.94, 5.96, 10.78], [3.53, 0.47, 10.93], [3.92, 4.62, 10.93], [2.04, 6.1, 12.12], [5.4, 1.95, 12.12], [4.47, 0.58, 12.29], [2.98, 4.73, 12.29], [5.4, 7.51, 12.47], [2.04, 3.36, 12.47], [3.91, 4.85, 13.67], [3.53, 0.71, 13.67], [5.96, 3.54, 13.77], [1.49, 7.69, 13.77], [4.47, 6.81, 14.87], [2.98, 2.66, 14.87], [0.55, 5.5, 14.97], [0.94, 1.35, 14.97], [5.02, 2.84, 16.17], [2.43, 6.99, 16.17], [1.49, 5.62, 16.34], [0.0, 1.47, 16.34], [2.43, 4.25, 16.52], [5.02, 0.11, 16.52], [0.94, 1.6, 17.71], [0.55, 5.74, 17.71], [2.98, 0.29, 17.82], [4.47, 4.43, 17.82], [1.49, 3.55, 18.91], [0.0, 7.7, 18.91], [3.53, 2.24, 19.02], [3.91, 6.39, 19.02], [2.04, 7.88, 20.22], [5.4, 3.73, 20.22], [4.47, 2.36, 20.39], [2.98, 6.51, 20.39], [5.4, 1.0, 20.56], [2.04, 5.14, 20.56], [3.91, 6.63, 21.76], [3.53, 2.49, 21.76], [5.96, 5.32, 21.87], [1.49, 1.18, 21.87], [4.47, 0.3, 22.96], [2.98, 4.44, 22.96], [0.55, 7.28, 23.07], [0.94, 3.13, 23.07], [5.02, 4.62, 24.26], [2.43, 0.48, 24.26], [1.49, 7.4, 24.44], [0.0, 3.26, 24.44], [2.43, 6.03, 24.61], [5.02, 1.89, 24.61], [0.96, 3.35, 25.78], [0.53, 7.49, 25.79], [3.12, 2.06, 26.02], [4.36, 6.2, 26.02], [1.34, 5.36, 26.96], [0.3, 1.25, 27.01], [2.71, 3.63, 27.88], [4.82, 7.77, 27.92], [2.43, 0.8, 27.99], [5.07, 4.93, 27.97], [4.14, 3.74, 28.66], [3.33, 7.9, 28.64], [4.94, 2.32, 28.61], [2.59, 6.45, 28.59], [3.76, 8.26, 30.26], [3.98, 4.2, 30.27], [0.1, 6.27, 29.6], [0.16, 0.76, 30.06], [5.38, 2.05, 53.84], [4.0, 4.12, 54.5], [2.85, 4.12, 52.33], [1.49, 2.05, 52.27], [5.81, 2.05, 50.18], [4.19, 4.13, 50.22], [2.85, 4.12, 48.15], [1.49, 2.05, 48.14], [5.82, 2.05, 46.08], [4.21, 4.13, 46.08], [2.85, 4.12, 44.02], [1.49, 2.05, 44.02], [5.82, 2.05, 41.96], [4.21, 4.13, 41.96], [2.85, 4.12, 39.9], [1.49, 2.05, 39.9], [5.82, 2.05, 37.84], [4.21, 4.13, 37.84], [2.84, 4.12, 35.78], [1.48, 2.06, 35.77], [5.84, 2.09, 33.67], [4.19, 4.12, 33.7], [2.8, 4.17, 31.65], [1.52, 2.1, 31.63], [5.38, 6.2, 53.84], [4.0, 8.27, 54.5], [2.85, 8.27, 52.33], [1.49, 6.2, 52.27], [5.81, 6.2, 50.18], [4.19, 8.27, 50.22], [2.85, 8.27, 48.15], [1.49, 6.2, 48.14], [5.82, 6.2, 46.08], [4.21, 8.27, 46.08], [2.85, 8.27, 44.02], [1.49, 6.2, 44.02], [5.82, 6.2, 41.96], [4.21, 8.27, 41.96], [2.85, 8.27, 39.9], [1.49, 6.2, 39.9], [5.82, 6.2, 37.84], [4.21, 8.27, 37.84], [2.85, 8.28, 35.77], [1.49, 6.2, 35.78], [5.81, 6.17, 33.72], [4.27, 8.28, 33.75], [2.77, 8.31, 31.8], [1.45, 6.24, 31.65]], "largest_force_eV_per_A": 0.021}, "notes_on_the_results": {"warnings": ["In r²SCAN's narrower gaps the two crystals' bands overlap, so charge that passes between them may make the offsets too small.", "The joined cell has rearranged, moving an atom of Ag in Ag₂SeO₄ by 2.6 Å, and another search could end elsewhere."]}, "run_times": ["structure search with the learned potential PET-MAD and D3 (132 atoms): 364 s on 16 vCPUs (AMD EPYC).", "r²SCAN+rVV10 potentials and edges of a bulk crystal in our DFT code, 2 runs (4 to 14 atoms): 4 to 7 s each on 16 vCPUs (AMD EPYC).", "HSE06 band edges of a bulk crystal in our DFT code, 2 runs (4 to 14 atoms): 7 to 20 s each on 16 vCPUs (AMD EPYC).", "r²SCAN+rVV10 relaxation of a slab in our DFT code, 5 runs (48 to 132 atoms): 69 to 417 s each on 16 vCPUs (AMD EPYC, Intel Xeon).", "r²SCAN+rVV10 single point of a slab in our DFT code, 5 runs (48 to 132 atoms): 59 to 709 s each on 16 vCPUs (AMD EPYC, Intel Xeon)."]}